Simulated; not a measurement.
{"material": "Cmcm TiSi₂(001) on R-3m SrNiF₆(10-10)", "family": "metals on semiconductors and insulators", "design": {"substrate": "SrNiF6", "film": "TiSi2 Cmcm", "fit": 1}, "method": "Our DFT code. r²SCAN+rVV10 with PAW at 480 eV and a dipole correction, on two stoichiometric slabs that meet at one interface, in vacuum. A metal's slab is about 12 Å thick, and another's about 18 to 22 Å, or less in the densest crystals. The learned potential PET-MAD, with D3, thins the strained film, relaxes each slab's far face, and searches the placings of a few stored endings. It moves a magnetic metal, and some other magnets, only as a whole, and those thin as a usual metal does. For up to three pairs of endings, DFT then relaxes up to 6 Å on each side of the interface, with the rest of the film rigid, and the same atoms of each slab alone. The values are those of the pair with the highest work of separation less the cost of its two cuts, which is the potential's less what the bare slabs gain in DFT. Band edges are the unstrained bulk crystals' in HSE06, plus spin–orbit shifts from r²SCAN in VASP where an element is as heavy as Cu (in a magnet, only with Se, Br, Te or I). They are lined up by the atoms' potentials in each slab's middle, and followed to the interface along any field there. Where a metal's carriers enter r²SCAN's own bands, they are read just behind the relaxed atoms. The crystals were relaxed once beforehand in VASP's r²SCAN+rVV10, and PET-MAD ranked their faces.", "check_against_measurements": {"summary": "The barriers were compared with published measurements on 249 pairs, whatever face was measured and with a pair's two barriers related by its measured gap, and were 0.45 eV off for electrons and 0.53 for holes (root mean square), with the largest misses on wide gaps. Their differences between two substrates under one metal beat predicting none, though for electrons only narrowly without the gaps of over 5 eV, but those between two metals on one substrate didn't: they were 0.44 eV off against 0.38, though 70% of those measured at 0.2 eV or more had the right sign. The works were compared with those of 62 pairs, mostly from liquid drops on ceramics or glass and then raised by 28% (the median by which the solid metals' calculated surface energies exceed their liquids' measured surface tensions), and were 0.76 J/m² too high on average, most of all on nitrides, SiC and diamond, and their differences were worse than predicting none (1.04 against 0.54 J/m²). The dipole is unchecked. Where two metals' barriers were calculated to differ by 0.65 eV or more, the measured difference was typically a third of that, so a ranking of metals is the calculation's, and may not hold in real contacts. The 25 electron barriers that were calculated at 0.6 eV or less, with 1.5 eV or more for holes, were 0.5 eV too low on average. About a fifth of the library was added after this comparison: most of its magnets, ordered alloys and semimetals, every crystal of over 24 atoms, and those with Pr, Nd or a noble gas. Eleven electron barriers with those metals, seven of them Cr's, were then 0.77 eV off, or 0.43 without Cr on BN, which was 2.2 eV too low. Three more were stopped unfinished.", "properties": {"electron barrier": {"bar": "missed, with an error in a change of substrate of 0.63 eV, against a bar of 0.40 and 1.31 for predicting no change", "least_change_taken_as_resolved": "0.65 eV"}, "hole barrier": {"bar": "missed, with an error in a change of substrate of 0.80 eV, against a bar of 0.40 and 1.71 for predicting no change", "least_change_taken_as_resolved": "0.8 eV"}}, "failed": {"a barrier's change between two metals on one substrate": "an error of 0.44 eV, against a bar of 0.40 and 0.38 for predicting no change", "work of separation": "an error in a change of 1.04 J/m², against a bar of 0.45 and 0.54 for predicting no change"}}, "known_limit": "Against measurements of liquid metals on crystals with a gap, this method's works of separation did worse than predicting no change. They are those of ideal, clean faces, and can be many times the measured ones, above all on diamond, SiC and nitrides.", "no_result": "In the learned potential PET-MAD the two crystals' atoms mix at once, so the search found no abrupt interface.", "run_times": ["HSE06 band edges of a bulk crystal in our DFT code (8 atoms): 7 s on 16 vCPUs (AMD EPYC).", "r²SCAN+rVV10 potentials and edges of a bulk crystal in our DFT code (8 atoms): 7 s on 16 vCPUs (AMD EPYC)."]}